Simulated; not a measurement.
{"series": "Wet etching of Si(OH)₃–F by OH⁻", "what_changes": "the number of explicit waters", "about": "These values are gathered from the members' own records, and the series may have further members that aren't given here. A pair of members is compared in the methods that have both. The methods disagree on it if two put it in opposite orders, each by more than any stated margin, and it's otherwise too close to tell if one is within that margin. Signs are counted likewise. A percentage is null where the mean size is within the margin. Agreement between methods doesn't show that they're right.", "quantities": [{"quantity": "the free-energy barrier at 25 °C, in kJ/mol, as the largest rise from the separate reactants, their complex or an intermediate", "methods_and_checks": ["Each cluster is a free molecule, whose name gives the bond that breaks after a dash, or as atoms 1 and 2 of its SMILES, and one step's rate isn't a film's etch rate. The functionals' values are def2-TZVPD single points by PySCF 2.15.1, in SMD water unless another continuum is named, on B3LYP-D4's structures, which a learned potential proposed, and with B3LYP-D4's vibrations. Any CCSD(T) is Psi4 1.11's DLPNO, with MP2's correction to the basis limit and ωB97M-V's solvation. The separate reactants are the cluster alone, and the etchant with its waters, each at 1 mol/L but for water, which is pure. Every method's barrier is along the path whose top is the lowest found by ωB97M-V, though it may start from a minimum beside that path, and every method's highest free energy is on that same path, which needn't be the lowest by the other methods. These calculations missed their check against measurements. ωB97M-V's barriers are 13 kJ/mol (17%) off on average for molecules in water, and order 49 of 53 clearly different pairs rightly, but its differences are about as far off as the measured ones are large. Against films' etch rates it's 27 kJ/mol (30%) off for Si, Ge and their compounds, and 44 (54%) too low for metals' oxides. It orders only 24 of 35 clear pairs of films rightly, and wrongly makes nitride faster than silica in dilute HF, and Ge slower than Si in H₂O₂.", {"for": ["no further water molecules", "1 further water molecule"], "about": "The continuum alone hydrates a small ion too weakly, so with few waters the separate reactants lie too high, by tens of kJ/mol where there are none, and the levels above them are too low. The barrier can still be much higher, with so little water to carry a proton or hydrate the group that leaves."}, "Water's own path also runs in such a bath, so a barrier above water's doesn't mean that this etchant slows the step."], "members": [{"member": "no further water molecules", "note": "Associative.", "ωB97M-V": 56.5, "PBE0-D3(BJ)": 59.1, "r²SCAN-D4": 56.0, "LC-ωPBE-D3(BJ)": 60.0, "CCSD(T)": 59.2, "ωB97M-V in C-PCM": 52.6}, {"member": "1 further water molecule", "note": "Associative.", "ωB97M-V": 45.6, "PBE0-D3(BJ)": 48.4, "r²SCAN-D4": 43.8, "LC-ωPBE-D3(BJ)": 47.5, "CCSD(T)": 48.7, "ωB97M-V in C-PCM": 40.1}, {"member": "2 further water molecules", "note": "Associative.", "ωB97M-V": 50.0, "PBE0-D3(BJ)": 51.6, "r²SCAN-D4": 45.3, "LC-ωPBE-D3(BJ)": 51.8, "CCSD(T)": 54.2, "ωB97M-V in C-PCM": 43.9}, {"member": "3 further water molecules", "note": "Associative.", "ωB97M-V": 47.8, "PBE0-D3(BJ)": 50.9, "r²SCAN-D4": 44.8, "LC-ωPBE-D3(BJ)": 47.7, "CCSD(T)": 53.1, "ωB97M-V in C-PCM": 47.2}, {"member": "4 further water molecules", "note": "Associative.", "ωB97M-V": 45.9, "PBE0-D3(BJ)": 47.2, "r²SCAN-D4": 44.8, "LC-ωPBE-D3(BJ)": 44.2, "CCSD(T)": 48.4, "ωB97M-V in C-PCM": 40.6}, {"member": "6 further water molecules", "note": "Associative.", "ωB97M-V": 58.7, "PBE0-D3(BJ)": 59.8, "r²SCAN-D4": 54.1, "ωB97M-V in C-PCM": 53.6}]}, {"quantity": "the path's highest free energy above the separate reactants at 25 °C, in kJ/mol", "methods_and_checks": ["Each cluster is a free molecule, whose name gives the bond that breaks after a dash, or as atoms 1 and 2 of its SMILES, and one step's rate isn't a film's etch rate. The functionals' values are def2-TZVPD single points by PySCF 2.15.1, in SMD water unless another continuum is named, on B3LYP-D4's structures, which a learned potential proposed, and with B3LYP-D4's vibrations. Any CCSD(T) is Psi4 1.11's DLPNO, with MP2's correction to the basis limit and ωB97M-V's solvation. The separate reactants are the cluster alone, and the etchant with its waters, each at 1 mol/L but for water, which is pure. Every method's barrier is along the path whose top is the lowest found by ωB97M-V, though it may start from a minimum beside that path, and every method's highest free energy is on that same path, which needn't be the lowest by the other methods. These calculations missed their check against measurements. ωB97M-V's barriers are 13 kJ/mol (17%) off on average for molecules in water, and order 49 of 53 clearly different pairs rightly, but its differences are about as far off as the measured ones are large. Against films' etch rates it's 27 kJ/mol (30%) off for Si, Ge and their compounds, and 44 (54%) too low for metals' oxides. It orders only 24 of 35 clear pairs of films rightly, and wrongly makes nitride faster than silica in dilute HF, and Ge slower than Si in H₂O₂.", {"for": ["no further water molecules", "1 further water molecule"], "about": "The continuum alone hydrates a small ion too weakly, so with few waters the separate reactants lie too high, by tens of kJ/mol where there are none, and the levels above them are too low. The barrier can still be much higher, with so little water to carry a proton or hydrate the group that leaves."}, "Water's own path also runs in such a bath, so a barrier above water's doesn't mean that this etchant slows the step."], "members": [{"member": "no further water molecules", "ωB97M-V": -10.3, "PBE0-D3(BJ)": -11.4, "r²SCAN-D4": -16.6, "LC-ωPBE-D3(BJ)": -5.6, "CCSD(T)": -8.2, "ωB97M-V in C-PCM": -35.5}, {"member": "1 further water molecule", "ωB97M-V": 5.7, "PBE0-D3(BJ)": 5.6, "r²SCAN-D4": -0.4, "LC-ωPBE-D3(BJ)": 11.0, "CCSD(T)": 7.9, "ωB97M-V in C-PCM": -13.3}, {"member": "2 further water molecules", "ωB97M-V": 15.9, "PBE0-D3(BJ)": 15.9, "r²SCAN-D4": 8.5, "LC-ωPBE-D3(BJ)": 21.4, "CCSD(T)": 18.8, "ωB97M-V in C-PCM": 2.2}, {"member": "3 further water molecules", "ωB97M-V": 23.6, "PBE0-D3(BJ)": 23.6, "r²SCAN-D4": 15.8, "LC-ωPBE-D3(BJ)": 28.3, "CCSD(T)": 28.5, "ωB97M-V in C-PCM": 16.7}, {"member": "4 further water molecules", "ωB97M-V": 28.7, "PBE0-D3(BJ)": 24.9, "r²SCAN-D4": 21.9, "LC-ωPBE-D3(BJ)": 31.8, "CCSD(T)": 34.6, "ωB97M-V in C-PCM": 15.4}, {"member": "6 further water molecules", "PBE0-D3(BJ)": 30.7, "r²SCAN-D4": 23.5, "ωB97M-V in C-PCM": 22.2}]}]}